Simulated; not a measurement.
{"material": "P6₃/mmc Tb(0001) on P-1 In₄Sn₃O₁₂(01-1)", "family": "metals on semiconductors and insulators", "design": {"substrate": "In4Sn3O12", "film": "Tb", "fit": 1}, "method": "One abrupt interface between two stoichiometric slabs in vacuum, at 0 K, with the film strained to the substrate. Indices are on the axes of each space group's standard setting. Each crystal was relaxed beforehand in r²SCAN+rVV10 in VASP. The learned potential PET-MAD ranked its faces and endings, and with D3 chose the arrangement, and but for magnetic metals and some other magnets set the film's thinning and inner displacements and each slab's far face, which DFT holds as they are. r²SCAN+rVV10 in our DFT code (PAW, 480 eV, dipole correction) relaxed up to 6 Å on each side of the interface, and the same atoms of each slab alone, for up to three pairs of endings. The values are those of the pair with the highest work of separation less the cost of its two cuts, which is the potential's less what the bare slabs gain in DFT. Band edges are those of the unstrained bulk crystals in HSE06, plus any spin–orbit shift from r²SCAN in VASP, lined up by the atoms' potentials in each slab's middle, and followed to the interface along any field there.", "check_against_measurements": {"summary": "The barriers were compared with published measurements on 249 pairs, whatever face was measured and with a pair's two barriers related by its measured gap, and were 0.45 eV off for electrons and 0.53 for holes (root mean square), with the largest misses on wide gaps. Their differences between two substrates under one metal beat predicting none, though for electrons only narrowly without the gaps of over 5 eV, but those between two metals on one substrate didn't: they were 0.44 eV off against 0.38, though 70% of those measured at 0.2 eV or more had the right sign. The works were compared with those of 62 pairs, mostly from liquid drops on ceramics or glass and then raised by 28% (the median by which the solid metals' calculated surface energies exceed their liquids' measured surface tensions), and were 0.76 J/m² too high on average, most of all on nitrides, SiC and diamond, and their differences were worse than predicting none (1.04 against 0.54 J/m²). The dipole is unchecked. Where two metals' barriers were calculated to differ by 0.65 eV or more, the measured difference was typically a third of that, so a ranking of metals is the calculation's, and may not hold in real contacts. The 25 electron barriers that were calculated at 0.6 eV or less, with 1.5 eV or more for holes, were 0.5 eV too low on average. About a fifth of the library was added after this comparison: most of its magnets, ordered alloys and semimetals, every crystal of over 24 atoms, and those with Pr, Nd or a noble gas. Eleven electron barriers with those metals, seven of them Cr's, were then 0.77 eV off, or 0.43 without Cr on BN, which was 2.2 eV too low. Three more were stopped unfinished.", "properties": {"electron barrier": {"bar": "missed, with an error in a change of substrate of 0.63 eV, against a bar of 0.40 and 1.31 for predicting no change", "least_change_taken_as_resolved": "0.65 eV"}, "hole barrier": {"bar": "missed, with an error in a change of substrate of 0.80 eV, against a bar of 0.40 and 1.71 for predicting no change", "least_change_taken_as_resolved": "0.8 eV"}}, "failed": {"a barrier's change between two metals on one substrate": "an error of 0.44 eV, against a bar of 0.40 and 0.38 for predicting no change", "work of separation": "an error in a change of 1.04 J/m², against a bar of 0.45 and 0.54 for predicting no change"}}, "known_limit": "Against measurements of liquid metals on crystals with a gap, this method's works of separation did worse than predicting no change. They are those of ideal, clean faces, and can be many times the measured ones, above all on diamond, SiC and nitrides. Where our DFT code holds a lanthanide's 4f shell in the core, it uses pslibrary's PAW files with an added f projector. That projector was set by agreement with VASP, so a repeat in VASP isn't wholly independent.", "warnings": ["The 4f electrons of Tb are held in the core, as for a trivalent atom, by pslibrary's PAW files with an added f projector that was set by agreement with VASP.", "Only those faces of In₄Sn₃O₁₂ that have small cells were tried, so it may have one of lower energy.", "In₄Sn₃O₁₂ is an ordered cell, which stands for a crystal whose mixed atoms are usually disordered.", "Nothing tests how far the two crystals would react in time, or whether this interface could be grown. Other faces, endings or oxygen contents can give very different values."], "caution": "Some of these results are doubtful; see the notes after them.", "substrate": {"formula": "In4Sn3O12", "space_group": "P-1", "lattice_lengths_A": [6.178, 6.266, 12.492], "face": "(01-1)", "cells_in_the_ending": 1, "outer_planes_before_relaxing": "O₄, O₂ at 0.6 Å, InSn₃ at 0.9 Å, In₃O at 1.2 Å", "on_the_relaxed_bare_face": "each element's outermost atom lies at a depth of 0.0 Å for O, 0.8 Å for In and 1.0 Å for Sn", "hse06_gap_eV": 2.78, "r2scan_rvv10_gap_without_spin_orbit_coupling_eV": 1.78, "spin_orbit_coupling_included": true, "bare_ionisation_energy_eV": 8.22, "bare_electron_affinity_eV": 5.44}, "film": {"formula": "Tb", "space_group": "P6_3/mmc", "lattice_lengths_A": [3.636, 3.636, 5.632], "face": "(0001)", "cells_in_the_ending": 1, "outer_planes_before_relaxing": "Tb, Tb at 2.8 Å", "note": "The lattice lengths are the unstrained crystal's, and the bare levels the strained film's.", "bare_work_function_eV": 3.38}, "fit": "7 cells of Tb(0001) on 1 of In₄Sn₃O₁₂(01-1), with [1-100] along [100], in 78.2 Å² and 187 atoms; the film is strained by −0.6% and −1.9% in the plane and +1.0% along its normal", "values": {"electron_barrier_eV": -0.42, "hole_barrier_eV": 3.2, "work_of_separation_J_per_m2": 3.63, "shortest_distance_across_A": 2.12, "interface_dipole_eV": -1.64}, "standard_errors": {"work_of_separation_J_per_m2": 0.01, "electron_barrier_eV": 0.44, "hole_barrier_eV": 0.44, "interface_dipole_eV": 0.46, "shortest_distance_across_A": 0.01}, "definitions": {"electron_barrier_eV": "The substrate's conduction edge less the Fermi level.", "hole_barrier_eV": "The Fermi level less the substrate's valence edge.", "work_of_separation_J_per_m2": "The energy to part the interface into two relaxed slabs, with the film still strained.", "shortest_distance_across_A": "The shortest distance between an atom of the substrate and one of the film.", "interface_dipole_eV": "How far joining raises the film's levels against the substrate's, from where a common vacuum level puts them.", "standard_errors": "Rough allowances for tied endings, a field in a slab, charge in r²SCAN's bands or a semimetal's gap on the k-mesh. They aren't statistical, and leave out the method's own error."}, "search": ["the learned potential PET-MAD, with D3's dispersion, relaxed 32 placings of 2 pairs of endings, and has a work of separation of 3.70 J/m² for this one", "In₄Sn₃O₁₂ ends, before relaxing and in one cell of its face, in O₄, O₂ at 0.6 Å, InSn₃ at 0.9 Å, In₃O at 1.2 Å", "Tb ends, before relaxing and in one cell of its face, in Tb, Tb at 2.8 Å", "the potential has no spin, and was given Y in place of Tb"], "other_endings": ["in the same DFT with In₄Sn₃O₁₂ ending in O₂, O₃ at 0.4 Å, In₃O at 0.9 Å, InSn₃ at 1.2 Å, which ranks 0.04 J/m² behind: electron barrier −0.69 eV, hole barrier 3.47 eV, dipole −1.29 eV and work of separation 3.62 J/m², with a bare ionisation energy of 8.14 eV for In₄Sn₃O₁₂ and Tb–O nearest across (its joined cell's furthest atom, of O, moved 2.22 Å; less sure, for charge in r²SCAN's own bands, a negative barrier, a rearranged joined cell and the start of a reaction or of mixing)", "another pair of endings ties with the first, in this ranking or in the potential's alone, so its values could have come first"], "bonding": "shortest distance across 2.12 Å (Tb–O, the film's atom first); contacts within 1.17 times their covalent radii and 0.7 Å of both atoms' shortest: Tb–O 12.8 per nm² at 2.12–2.34 Å, Tb–Sn 2.6 per nm² at 3.36–3.60 Å, Tb–In 1.3 per nm² at 3.65 Å", "structure": {"cell_A": [[6.178, 0.0, 0.0], [-3.084, 12.652, 0.0], [0.0, 0.0, 50.4]], "symbols": "O O O O O O In Sn Sn Sn In In In O O O O O O O O O O O O In In In Sn Sn Sn In O O O O O O O O O O O O In Sn Sn Sn In In In O O O O O O O O O O O O In In In Sn Sn Sn In O O O O O O O O O O O O In Sn Sn Sn In In In O O O O O O O O O O O O In In In Sn Sn Sn In O O O O O O O O O O O O In Sn Sn Sn In In In O O O O O O O O O O O O In In In Sn Sn Sn In O O O O O O Tb Tb Tb Tb Tb Tb Tb Tb Tb Tb Tb Tb Tb Tb Tb Tb Tb Tb Tb Tb Tb Tb Tb Tb Tb Tb Tb Tb Tb Tb Tb Tb Tb Tb Tb", "substrate_atoms": 152, "positions_from_the_learned_potential_A": [[-0.54, 9.84, 7.18], [2.55, 8.16, 7.37], [2.65, 11.39, 7.6], [-0.32, 6.12, 7.42], [-0.23, 3.13, 7.64], [2.62, 4.43, 7.68], [-1.49, 8.03, 7.96], [-1.58, 11.31, 8.2], [4.68, 4.65, 8.18], [1.66, 2.68, 8.21], [1.66, 6.46, 8.23], [5.01, 0.62, 8.3], [1.42, 9.78, 8.24], [1.01, 0.75, 8.05], [3.59, 2.14, 8.65], [0.28, 11.83, 8.83], [3.77, 6.38, 9.02], [-2.11, 9.63, 9.26], [0.41, 8.1, 9.23], [4.87, 4.27, 10.16], [1.38, 2.7, 10.22], [1.46, 5.96, 10.4], [5.05, 0.69, 10.46], [1.71, 10.18, 10.53], [-1.81, 11.83, 10.7], [3.82, 2.56, 10.88], [0.4, 11.73, 10.99], [3.54, 6.0, 11.11], [3.61, 9.85, 11.18], [0.72, 7.9, 11.23], [0.68, 1.05, 11.32], [0.52, 4.42, 11.41], [2.8, 7.98, 11.54], [-0.61, 9.43, 11.74], [-0.72, 6.42, 11.89], [2.7, 1.1, 11.94], [2.88, 4.14, 12.06], [-0.46, 2.64, 12.15], [0.62, 11.61, 13.11], [3.42, 10.1, 13.2], [0.54, 0.47, 13.32], [0.84, 7.83, 13.37], [0.72, 4.87, 13.55], [3.47, 6.27, 13.78], [-0.4, 9.86, 13.87], [2.54, 0.57, 13.98], [-0.62, 6.39, 14.01], [2.65, 4.39, 14.09], [2.73, 8.27, 14.18], [-0.27, 2.49, 14.24], [2.48, 11.67, 14.34], [1.9, 2.48, 14.42], [4.56, 4.04, 14.7], [4.38, 0.96, 14.75], [-1.37, 8.28, 14.83], [-1.15, 11.54, 15.05], [1.44, 9.92, 15.15], [-0.31, 6.17, 16.01], [2.28, 4.56, 16.11], [2.5, 7.82, 16.34], [-0.16, 2.48, 16.42], [2.75, 12.05, 16.46], [2.31, 0.96, 16.75], [4.83, 4.43, 16.82], [4.49, 0.95, 16.93], [-1.59, 7.83, 16.98], [-1.52, 11.71, 17.07], [1.75, 9.7, 17.16], [1.67, 2.87, 17.18], [1.53, 6.24, 17.29], [-2.34, 9.83, 17.38], [0.42, 11.22, 17.61], [0.3, 8.26, 17.79], [3.68, 2.97, 17.85], [3.89, 5.99, 17.96], [0.52, 4.49, 18.06], [4.71, 0.8, 19.01], [-1.75, 11.94, 19.1], [1.55, 2.31, 19.22], [1.85, 9.67, 19.28], [1.73, 6.72, 19.45], [-1.7, 8.11, 19.68], [0.61, 11.7, 19.77], [3.56, 2.41, 19.88], [0.39, 8.24, 19.91], [3.66, 6.23, 19.99], [-2.44, 10.11, 20.08], [0.74, 4.33, 20.14], [0.39, 0.86, 20.24], [2.91, 4.32, 20.32], [-0.6, 5.89, 20.6], [5.39, 2.8, 20.65], [-0.36, 10.12, 20.73], [2.94, 0.73, 20.96], [2.45, 11.76, 21.05], [0.7, 8.02, 21.91], [3.29, 6.4, 22.01], [3.52, 9.66, 22.24], [0.85, 4.32, 22.32], [0.67, 1.24, 22.37], [3.33, 2.81, 22.65], [-0.33, 6.27, 22.72], [-0.68, 2.8, 22.83], [-0.58, 9.67, 22.89], [2.58, 0.9, 22.98], [2.76, 11.54, 23.06], [2.68, 4.72, 23.09], [2.54, 8.08, 23.19], [-1.33, 11.67, 23.28], [4.51, 0.41, 23.52], [1.31, 10.11, 23.69], [4.69, 4.82, 23.75], [-1.28, 7.83, 23.86], [1.53, 6.33, 23.96], [-0.47, 2.69, 24.93], [2.38, 1.14, 25.03], [2.57, 4.14, 25.16], [2.9, 11.44, 25.15], [2.73, 8.52, 25.39], [-0.69, 9.91, 25.74], [4.68, 0.97, 25.66], [4.58, 4.28, 25.84], [1.43, 10.06, 25.75], [-1.52, 8.02, 25.86], [-1.42, 11.96, 25.86], [1.72, 6.12, 26.04], [1.37, 2.69, 26.11], [3.87, 6.18, 26.18], [0.34, 7.65, 26.48], [0.28, 4.61, 26.68], [0.72, 11.92, 26.5], [3.97, 2.61, 26.99], [0.27, 0.95, 26.93], [1.82, 9.73, 27.78], [-1.76, 8.1, 28.14], [-1.5, 11.69, 28.0], [1.78, 6.44, 28.32], [1.64, 2.8, 28.24], [4.38, 4.79, 28.39], [0.49, 8.17, 28.53], [0.41, 4.51, 28.93], [0.59, 11.59, 28.55], [3.55, 2.9, 29.01], [0.72, 0.86, 28.93], [3.6, 6.43, 29.2], [3.71, 10.04, 28.76], [3.27, 0.75, 29.56], [5.52, 2.45, 29.45], [2.44, 11.72, 29.51], [0.6, 7.8, 30.84], [-0.28, 9.94, 29.55], [3.52, 9.64, 30.96], [2.6, 7.94, 43.22], [1.59, 6.14, 40.46], [2.6, 7.95, 37.57], [1.59, 6.1, 34.73], [2.51, 7.96, 31.87], [2.6, 11.55, 43.22], [1.59, 9.75, 40.46], [2.6, 11.57, 37.57], [1.55, 9.78, 34.76], [2.69, 11.59, 31.6], [-0.49, 9.75, 43.22], [-1.5, 7.95, 40.46], [-0.49, 9.76, 37.57], [-1.5, 7.9, 34.76], [-0.54, 9.61, 31.62], [-0.5, 2.52, 43.22], [4.67, 0.72, 40.46], [-0.49, 2.53, 37.57], [4.66, 0.75, 34.63], [-0.47, 2.62, 31.58], [2.59, 0.71, 43.22], [-1.5, 11.56, 40.46], [2.6, 0.72, 37.57], [-1.5, 11.6, 34.68], [2.61, 0.88, 31.57], [-0.49, 6.13, 43.22], [4.67, 4.33, 40.46], [-0.49, 6.15, 37.57], [4.68, 4.32, 34.66], [-0.46, 6.15, 31.79], [2.59, 4.32, 43.22], [1.58, 2.52, 40.46], [2.6, 4.34, 37.57], [1.59, 2.55, 34.66], [2.56, 4.37, 31.86]], "relaxed_positions_A": [[-0.54, 9.84, 7.18], [2.55, 8.16, 7.37], [2.65, 11.39, 7.6], [-0.32, 6.12, 7.42], [-0.23, 3.13, 7.64], [2.62, 4.43, 7.68], [-1.49, 8.03, 7.96], [-1.58, 11.31, 8.2], [4.68, 4.65, 8.18], [1.66, 2.68, 8.21], [1.66, 6.46, 8.23], [5.01, 0.62, 8.3], [1.42, 9.78, 8.24], [1.01, 0.75, 8.05], [3.59, 2.14, 8.65], [0.28, 11.83, 8.83], [3.77, 6.38, 9.02], [-2.11, 9.63, 9.26], [0.41, 8.1, 9.23], [4.87, 4.27, 10.16], [1.38, 2.7, 10.22], [1.46, 5.96, 10.4], [5.05, 0.69, 10.46], [1.71, 10.18, 10.53], [-1.81, 11.83, 10.7], [3.82, 2.56, 10.88], [0.4, 11.73, 10.99], [3.54, 6.0, 11.11], [3.61, 9.85, 11.18], [0.72, 7.9, 11.23], [0.68, 1.05, 11.32], [0.52, 4.42, 11.41], [2.8, 7.98, 11.54], [-0.61, 9.43, 11.74], [-0.72, 6.42, 11.89], [2.7, 1.1, 11.94], [2.88, 4.14, 12.06], [-0.46, 2.64, 12.15], [0.62, 11.61, 13.11], [3.42, 10.1, 13.2], [0.54, 0.47, 13.32], [0.84, 7.83, 13.37], [0.72, 4.87, 13.55], [3.47, 6.27, 13.78], [-0.4, 9.86, 13.87], [2.54, 0.57, 13.98], [-0.62, 6.39, 14.01], [2.65, 4.39, 14.09], [2.73, 8.27, 14.18], [-0.27, 2.49, 14.24], [2.48, 11.67, 14.34], [1.9, 2.48, 14.42], [4.56, 4.04, 14.7], [4.38, 0.96, 14.75], [-1.37, 8.28, 14.83], [-1.15, 11.54, 15.05], [1.44, 9.92, 15.15], [-0.31, 6.17, 16.01], [2.28, 4.56, 16.11], [2.5, 7.82, 16.34], [-0.16, 2.48, 16.42], [2.75, 12.05, 16.46], [2.31, 0.96, 16.75], [4.83, 4.43, 16.82], [4.49, 0.95, 16.93], [-1.59, 7.83, 16.98], [-1.52, 11.71, 17.07], [1.75, 9.7, 17.16], [1.67, 2.87, 17.18], [1.53, 6.24, 17.29], [-2.34, 9.83, 17.38], [0.42, 11.22, 17.61], [0.3, 8.26, 17.79], [3.68, 2.97, 17.85], [3.89, 5.99, 17.96], [0.52, 4.49, 18.06], [4.71, 0.8, 19.01], [-1.75, 11.94, 19.1], [1.55, 2.31, 19.22], [1.85, 9.67, 19.28], [1.73, 6.72, 19.45], [-1.7, 8.11, 19.68], [0.61, 11.7, 19.77], [3.56, 2.41, 19.88], [0.39, 8.24, 19.91], [3.66, 6.23, 19.99], [-2.44, 10.11, 20.08], [0.74, 4.33, 20.14], [0.39, 0.86, 20.24], [2.91, 4.32, 20.32], [-0.6, 5.89, 20.6], [5.39, 2.8, 20.65], [-0.36, 10.12, 20.73], [2.94, 0.73, 20.96], [2.45, 11.76, 21.05], [0.7, 8.02, 21.91], [3.29, 6.4, 22.01], [3.52, 9.66, 22.24], [0.85, 4.32, 22.32], [0.67, 1.24, 22.37], [3.33, 2.81, 22.65], [-0.33, 6.27, 22.72], [-0.68, 2.8, 22.83], [-0.58, 9.67, 22.89], [2.58, 0.9, 22.98], [2.76, 11.54, 23.06], [2.68, 4.72, 23.09], [2.54, 8.08, 23.19], [-1.33, 11.67, 23.28], [4.51, 0.41, 23.52], [1.31, 10.11, 23.69], [4.69, 4.82, 23.75], [-1.28, 7.83, 23.86], [1.53, 6.33, 23.96], [-0.48, 2.69, 24.92], [2.37, 1.15, 25.02], [2.56, 4.14, 25.14], [2.9, 11.44, 25.14], [2.74, 8.54, 25.37], [-0.69, 9.92, 25.69], [4.66, 0.98, 25.68], [4.57, 4.28, 25.87], [1.42, 10.06, 25.76], [-1.52, 8.03, 25.87], [-1.43, 11.97, 25.88], [1.72, 6.13, 26.05], [1.36, 2.7, 26.12], [3.87, 6.18, 26.14], [0.36, 7.69, 26.46], [0.27, 4.62, 26.68], [0.72, 11.93, 26.51], [3.96, 2.62, 26.98], [0.26, 0.95, 26.93], [1.82, 9.74, 27.78], [-1.76, 8.1, 28.09], [-1.5, 11.7, 28.0], [1.81, 6.44, 28.28], [1.63, 2.81, 28.22], [4.36, 4.8, 28.37], [0.52, 8.16, 28.55], [0.39, 4.49, 28.96], [0.59, 11.59, 28.57], [3.53, 2.91, 29.04], [0.69, 0.86, 28.94], [3.6, 6.47, 29.19], [3.71, 10.04, 28.78], [3.3, 0.77, 29.55], [5.5, 2.43, 29.43], [2.45, 11.77, 29.51], [0.64, 7.77, 30.78], [-0.28, 9.92, 29.54], [3.5, 9.64, 30.91], [2.59, 7.89, 43.13], [1.58, 6.09, 40.37], [2.6, 7.9, 37.48], [1.57, 6.1, 34.75], [2.52, 8.01, 31.96], [2.59, 11.5, 43.13], [1.58, 9.7, 40.37], [2.6, 11.52, 37.48], [1.58, 9.77, 34.77], [2.67, 11.6, 31.64], [-0.5, 9.7, 43.13], [-1.51, 7.9, 40.37], [-0.49, 9.71, 37.48], [-1.47, 7.9, 34.71], [-0.53, 9.6, 31.64], [-0.5, 2.47, 43.13], [4.67, 0.66, 40.37], [-0.5, 2.48, 37.48], [4.66, 0.71, 34.65], [-0.49, 2.61, 31.59], [2.59, 0.66, 43.13], [-1.5, 11.51, 40.37], [2.59, 0.67, 37.48], [-1.49, 11.54, 34.64], [2.61, 0.89, 31.55], [-0.5, 6.08, 43.13], [4.67, 4.28, 40.37], [-0.49, 6.1, 37.48], [4.65, 4.28, 34.64], [-0.46, 6.16, 31.82], [2.59, 4.27, 43.13], [1.58, 2.47, 40.37], [2.59, 4.29, 37.48], [1.53, 2.46, 34.62], [2.54, 4.37, 31.91]], "largest_force_eV_per_A": 0.041}, "notes_on_the_results": {"warnings": ["The Fermi level has reached r²SCAN's own conduction band, whose carriers hold it back, so the barriers are less sure. The edges are read just behind the relaxed atoms.", "A negative barrier's size isn't reliable, since the edges were corrected after the charge had settled, and the k-mesh misses the band's extremum. It means that there is little or no barrier, and that the other is about the gap.", "The joined cell has rearranged, moving an atom of O in In₄Sn₃O₁₂ by 2.0 Å, and another search could end elsewhere.", "The crystals have begun to react or mix, and the values include that. These atoms have lost at least half of their shortest bonds to their own crystal, and are bonded to the other: 1 O of In₄Sn₃O₁₂ (from In to Tb) and 1 O of In₄Sn₃O₁₂ (from Sn to Tb)."]}, "run_times": ["structure search with the learned potential PET-MAD and D3 (187 atoms): 708 s on 16 vCPUs (Intel Xeon).", "r²SCAN+rVV10 potentials and edges of a bulk crystal in our DFT code (38 atoms): 14 s on 16 vCPUs (AMD EPYC).", "HSE06 band edges of a bulk crystal in our DFT code (38 atoms): 17 s on 60 vCPUs (AMD EPYC).", "r²SCAN+rVV10 relaxation of a slab in our DFT code, 5 runs (35 to 187 atoms): 28 to 1,930 s each on 16 vCPUs (AMD EPYC, Intel Xeon).", "r²SCAN+rVV10 single point of a slab in our DFT code, 4 runs (152 to 187 atoms): 187 to 575 s each on 60 vCPUs (AMD EPYC, Intel Xeon).", "r²SCAN+rVV10 single point of a slab in our DFT code (35 atoms): 188 s on 16 vCPUs (Intel Xeon)."]}